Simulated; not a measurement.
{"material": "P2₁/m V₂O₅(001) on Fm-3m Xe(100)", "family": "junctions of semiconductors and insulators", "design": {"substrate": "Xe", "film": "V2O5", "fit": 1}, "method": "One abrupt interface between two stoichiometric slabs in vacuum, at 0 K, with the film strained to the substrate. Indices are on the axes of each space group's standard setting. Each crystal was relaxed beforehand in r²SCAN+rVV10 in VASP. The learned potential PET-MAD ranked its faces and endings, and with D3 chose the arrangement, and but for magnetic metals and some other magnets set the film's thinning and inner displacements and each slab's far face, which DFT holds as they are. r²SCAN+rVV10 in our DFT code (PAW, 480 eV, dipole correction) relaxed up to 6 Å on each side of the interface, and the same atoms of each slab alone, for up to three pairs of endings. The values are those of the pair with the highest work of separation less the cost of its two cuts, which is the potential's less what the bare slabs gain in DFT. Band edges are those of the unstrained bulk crystals in HSE06, plus any spin–orbit shift from r²SCAN in VASP, lined up by the atoms' potentials in each slab's middle, and followed to the interface along any field there.", "check_against_measurements": {"summary": "The valence offsets were compared with published measurements on 103 pairs, whatever face was measured, and the conduction offsets on 40, many of them derived from measured gaps. They were 0.91 and 0.93 eV off (root mean square). Half of the valence offsets were within 0.38 eV, but 19 missed by over 1 eV, and the worst by 3.9 eV. Sorted afterwards, those with a face that is said to be made neutral by a partly filled plane, or with a warning of a field, did no better than predicting no change, and those with a gap of over 6 eV were about 1.2 eV off. The work and the dipole are unchecked. About a fifth of the library was added after this comparison: most of its magnets, ordered alloys and semimetals, every crystal of over 24 atoms, and those with Pr, Nd or a noble gas.", "properties": {"valence offset": {"bar": "missed, with a mean error in a change of 0.92 eV, against a bar of 0.35 and 1.76 for predicting no change", "least_change_taken_as_resolved": "0.95 eV"}, "conduction offset": {"bar": "missed, with a mean error in a change of 0.70 eV, against a bar of 0.35 and 1.42 for predicting no change", "least_change_taken_as_resolved": "0.95 eV"}}}, "known_limit": "Our DFT code often warns that a k-mesh, which is shifted off Γ, lacks the crystal's symmetry. For 107 bulk crystals with that warning, the HSE06 gaps were within 0.1 eV of VASP's. Its effect on the slabs is untested.", "warnings": ["Nothing tests how far the two crystals would react in time, or whether this interface could be grown. Other faces, endings or oxygen contents can give very different values."], "caution": "Some of these results are doubtful; see the notes after them.", "substrate": {"formula": "Xe", "space_group": "Fm-3m", "lattice_lengths_A": [6.121, 6.121, 6.121], "face": "(100)", "cells_in_the_ending": 1, "outer_planes_before_relaxing": "Xe, Xe at 3.1 Å", "hse06_gap_eV": 6.97, "r2scan_rvv10_gap_without_spin_orbit_coupling_eV": 6.83, "spin_orbit_coupling_included": true, "bare_ionisation_energy_eV": 7.96, "bare_electron_affinity_eV": 0.99}, "film": {"formula": "V2O5", "space_group": "P2_1/m", "lattice_lengths_A": [6.248, 3.549, 6.996], "face": "(001)", "cells_in_the_ending": 1, "outer_planes_before_relaxing": "O, VO at 1.5 Å, O₂ at 2.2 Å, V at 2.8 Å", "on_the_relaxed_bare_face": "each element's outermost atom lies at a depth of 0.0 Å for O and 1.5 Å for V", "note": "The lattice lengths are the unstrained crystal's, and the bare levels the strained film's.", "hse06_gap_eV": 2.83, "r2scan_rvv10_gap_without_spin_orbit_coupling_eV": 1.75, "spin_orbit_coupling_included": false, "bare_ionisation_energy_eV": 9.77, "bare_electron_affinity_eV": 6.94}, "fit": "5 cells of V₂O₅(001) on 6 of Xe(100), with [1-20] along [01-3], in 112.4 Å² and 246 atoms; the film is strained by +2.4% and −1.0% in the plane and +0.3% along its normal", "values": {"valence_offset_eV": -1.75, "conduction_offset_eV": -5.88, "work_of_separation_J_per_m2": 0.1, "shortest_distance_across_A": 3.35, "interface_dipole_eV": 0.07, "alignment": "staggered (type II), with the lower conduction edge in V₂O₅ and the higher valence edge in Xe"}, "standard_errors": {}, "definitions": {"valence_offset_eV": "The film's valence edge less the substrate's.", "conduction_offset_eV": "The film's conduction edge less the substrate's.", "work_of_separation_J_per_m2": "The energy to part the interface into two relaxed slabs, with the film still strained.", "shortest_distance_across_A": "The shortest distance between an atom of the substrate and one of the film.", "interface_dipole_eV": "How far joining raises the film's levels against the substrate's, from where a common vacuum level puts them."}, "search": ["the learned potential PET-MAD, with D3's dispersion, relaxed 32 placings, and has a work of separation of 0.18 J/m² for this one", "V₂O₅ ends, before relaxing and in one cell of its face, in O, VO at 1.5 Å, O₂ at 2.2 Å, V at 2.8 Å"], "other_endings": [], "bonding": "shortest distance across 3.35 Å (O–Xe, the film's atom first); contacts within 1.17 times their covalent radii and 0.7 Å of both atoms' shortest: none", "structure": {"cell_A": [[4.328, 8.656, 0.0], [-8.656, 8.656, 0.0], [0.0, 0.0, 53.76]], "symbols": "Xe Xe Xe Xe Xe Xe Xe Xe Xe Xe Xe Xe Xe Xe Xe Xe Xe Xe Xe Xe Xe Xe Xe Xe Xe Xe Xe Xe Xe Xe Xe Xe Xe Xe Xe Xe O O V O O V O O V O O V O O O O V O O V O O V O O V O O O O V O O V O O V O O V O O O O V O O V O O V O O V O O O O V O O V O O V O O V O O O O V O O V O O V O O V O O O O V O O V O O V O O V O O O O V O O V O O V O O V O O O O V O O V O O V O O V O O O O V O O V O O V O O V O O O O V O O V O O V O O V O O O O V O O V O O V O O V O O O O V O O V O O V O O V O O O O V O O V O O V O O V O O O O V O O V O O V O O V O O", "substrate_atoms": 36, "positions_from_the_learned_potential_A": [[-2.19, 6.5, 7.2], [-0.01, 12.98, 10.36], [-2.16, 6.49, 13.48], [-4.33, 4.33, 16.54], [-2.1, 6.44, 19.72], [-0.06, 13.04, 22.72], [-2.19, 10.83, 7.2], [-4.34, 8.65, 10.36], [-2.16, 10.82, 13.48], [-4.33, 8.66, 16.54], [-2.12, 10.8, 19.64], [-4.29, 8.71, 22.64], [-2.19, 15.15, 7.2], [-4.34, 12.98, 10.36], [-2.16, 15.15, 13.48], [-4.33, 12.98, 16.54], [-6.51, 6.52, 19.67], [-4.25, 12.9, 22.8], [-6.52, 10.83, 7.2], [4.32, 8.65, 10.36], [-6.49, 10.82, 13.48], [0.0, 0.0, 16.54], [-6.54, 10.86, 19.73], [-8.56, 8.57, 23.04], [2.14, 6.5, 7.2], [-0.01, 4.32, 10.36], [2.16, 6.49, 13.48], [-0.0, 4.33, 16.54], [2.17, 6.49, 19.8], [0.01, 4.24, 23.12], [2.14, 10.83, 7.2], [-0.01, 8.65, 10.36], [2.16, 10.82, 13.48], [-0.0, 8.66, 16.54], [2.19, 10.77, 19.8], [-0.02, 8.61, 22.96], [-2.02, 9.74, 46.56], [-5.91, 8.51, 45.18], [-1.63, 9.81, 45.05], [-2.1, 11.5, 44.44], [-3.48, 9.23, 44.34], [-4.94, 8.81, 43.77], [-5.67, 10.44, 43.33], [-1.02, 9.94, 42.82], [-1.75, 11.57, 42.4], [-3.22, 11.16, 41.84], [-4.59, 8.88, 41.71], [-5.07, 10.57, 41.11], [-0.77, 11.87, 40.99], [-2.04, 9.74, 39.57], [-4.71, 10.63, 39.58], [-5.97, 8.49, 38.16], [-1.68, 9.78, 38.04], [-2.15, 11.46, 37.42], [-3.53, 9.13, 37.36], [-5.0, 8.82, 36.75], [-5.72, 10.44, 36.3], [-1.06, 9.91, 35.83], [-1.78, 11.54, 35.39], [-3.25, 11.22, 34.78], [-4.62, 8.89, 34.71], [-5.1, 10.58, 34.1], [-0.81, 11.86, 33.97], [-2.07, 9.73, 32.55], [-4.75, 10.62, 32.57], [-5.99, 8.48, 31.16], [-1.7, 9.79, 31.04], [-2.17, 11.48, 30.42], [-3.55, 9.2, 30.3], [-5.01, 8.78, 29.75], [-5.74, 10.41, 29.31], [-1.09, 9.91, 28.81], [-1.82, 11.53, 28.38], [-3.28, 11.12, 27.8], [-4.66, 8.85, 27.7], [-5.16, 10.56, 27.1], [-0.85, 11.84, 26.96], [-4.75, 10.65, 25.59], [-1.16, 6.28, 46.56], [-5.04, 5.05, 45.18], [-0.77, 6.35, 45.05], [-1.23, 8.04, 44.44], [-2.62, 5.77, 44.34], [-4.08, 5.35, 43.77], [-4.8, 6.98, 43.33], [-0.15, 6.48, 42.82], [-0.89, 8.11, 42.4], [-2.35, 7.69, 41.84], [-3.72, 5.42, 41.71], [-4.2, 7.11, 41.11], [0.09, 8.41, 40.99], [-1.17, 6.28, 39.57], [-3.85, 7.16, 39.58], [-0.78, 13.68, 38.16], [-0.82, 6.31, 38.04], [-1.29, 8.0, 37.42], [-2.67, 5.66, 37.36], [-4.13, 5.35, 36.75], [-4.85, 6.98, 36.3], [-0.2, 6.45, 35.83], [-0.92, 8.07, 35.39], [-2.38, 7.76, 34.78], [-3.76, 5.43, 34.71], [-4.24, 7.11, 34.1], [0.06, 8.4, 33.97], [-1.21, 6.26, 32.55], [-3.88, 7.15, 32.57], [-0.8, 13.68, 31.16], [-0.83, 6.33, 31.04], [-1.31, 8.02, 30.43], [-2.68, 5.74, 30.31], [-4.14, 5.32, 29.76], [-4.88, 6.95, 29.32], [-0.22, 6.45, 28.81], [-0.96, 8.07, 28.39], [-2.41, 7.66, 27.81], [-3.8, 5.39, 27.71], [-4.29, 7.09, 27.11], [0.01, 8.38, 26.96], [-3.88, 7.16, 25.6], [-0.29, 2.81, 46.56], [0.15, 10.24, 45.18], [0.1, 2.89, 45.05], [-0.37, 4.58, 44.44], [-1.75, 2.3, 44.34], [1.12, 10.54, 43.77], [0.39, 12.17, 43.33], [0.71, 3.02, 42.82], [-0.02, 4.64, 42.4], [-1.48, 4.23, 41.84], [1.47, 10.61, 41.71], [-3.33, 3.64, 41.11], [0.96, 4.95, 40.99], [-0.3, 2.81, 39.57], [-2.98, 3.7, 39.58], [0.09, 10.22, 38.16], [0.05, 2.85, 38.04], [-0.42, 4.54, 37.42], [-1.8, 2.2, 37.36], [1.06, 10.55, 36.75], [0.34, 12.17, 36.3], [0.67, 2.99, 35.83], [-0.05, 4.61, 35.39], [-1.52, 4.3, 34.78], [1.44, 10.62, 34.71], [-3.37, 3.65, 34.1], [0.92, 4.94, 33.97], [-0.34, 2.8, 32.55], [-3.02, 3.69, 32.57], [0.07, 10.22, 31.16], [0.03, 2.86, 31.04], [-0.44, 4.55, 30.43], [-1.81, 2.27, 30.31], [1.05, 10.51, 29.76], [0.32, 12.14, 29.32], [0.65, 2.99, 28.81], [-0.09, 4.61, 28.4], [-1.55, 4.2, 27.85], [1.4, 10.58, 27.72], [-3.42, 3.63, 27.12], [0.86, 4.91, 26.96], [-2.97, 3.72, 25.62], [-3.75, 16.66, 46.56], [1.02, 6.78, 45.18], [-7.69, 8.08, 45.05], [0.5, 1.12, 44.44], [3.44, 7.5, 44.34], [1.98, 7.08, 43.77], [1.26, 8.71, 43.33], [-7.08, 8.21, 42.82], [-7.81, 9.84, 42.4], [-0.62, 0.77, 41.84], [2.34, 7.15, 41.71], [1.86, 8.84, 41.11], [-6.83, 10.14, 40.99], [-3.77, 16.66, 39.57], [2.21, 8.89, 39.58], [0.95, 6.76, 38.16], [-7.74, 8.04, 38.04], [0.44, 1.08, 37.42], [3.39, 7.4, 37.36], [1.93, 7.08, 36.75], [1.21, 8.71, 36.3], [-7.12, 8.18, 35.83], [-7.84, 9.8, 35.39], [-0.65, 0.83, 34.78], [2.3, 7.16, 34.71], [1.82, 8.85, 34.1], [-6.87, 10.13, 33.97], [-3.8, 16.65, 32.55], [2.18, 8.88, 32.57], [0.94, 6.75, 31.17], [-7.76, 8.06, 31.04], [0.42, 1.09, 30.43], [3.38, 7.47, 30.31], [1.91, 7.05, 29.76], [1.18, 8.68, 29.32], [-7.15, 8.18, 28.81], [-7.88, 9.8, 28.39], [-0.68, 0.73, 27.81], [2.26, 7.12, 27.71], [1.77, 8.83, 27.11], [-6.92, 10.11, 26.96], [2.18, 8.93, 25.6], [-2.89, 13.2, 46.56], [-6.77, 11.98, 45.18], [-2.5, 13.27, 45.05], [-2.97, 14.97, 44.44], [-4.35, 12.69, 44.34], [-5.81, 12.27, 43.77], [2.12, 5.25, 43.33], [-1.88, 13.41, 42.82], [-2.62, 15.03, 42.4], [-4.08, 14.62, 41.84], [-5.45, 12.34, 41.71], [-5.93, 14.03, 41.11], [-5.97, 6.68, 40.99], [-2.9, 13.2, 39.57], [-5.58, 14.09, 39.58], [-6.84, 11.95, 38.16], [-2.55, 13.24, 38.04], [-3.02, 14.93, 37.42], [-4.4, 12.59, 37.36], [-5.86, 12.28, 36.75], [2.07, 5.25, 36.3], [-1.93, 13.38, 35.83], [-2.65, 15.0, 35.39], [-4.11, 14.68, 34.78], [-5.49, 12.35, 34.71], [2.69, 5.38, 34.1], [-6.0, 6.67, 33.97], [-2.94, 13.19, 32.55], [-5.61, 14.08, 32.57], [-6.85, 11.94, 31.16], [-2.57, 13.25, 31.04], [-3.04, 14.94, 30.42], [-4.41, 12.66, 30.3], [-5.88, 12.24, 29.75], [2.04, 5.22, 29.32], [-1.96, 13.37, 28.81], [-2.69, 14.99, 28.39], [-4.15, 14.58, 27.81], [-5.53, 12.32, 27.7], [2.63, 5.36, 27.11], [-6.05, 6.64, 26.96], [-5.63, 14.12, 25.6]], "relaxed_positions_A": [[-2.19, 6.5, 7.2], [-0.01, 12.98, 10.36], [-2.16, 6.49, 13.48], [-4.33, 4.33, 16.54], [-2.08, 6.46, 19.68], [-0.08, 13.09, 22.68], [-2.19, 10.83, 7.2], [-4.34, 8.65, 10.36], [-2.16, 10.82, 13.48], [-4.33, 8.66, 16.54], [-2.13, 10.82, 19.62], [-4.3, 8.69, 22.59], [-2.19, 15.15, 7.2], [-4.34, 12.98, 10.36], [-2.16, 15.15, 13.48], [-4.33, 12.98, 16.54], [-6.51, 6.55, 19.62], [-4.27, 12.91, 22.69], [-6.52, 10.83, 7.2], [4.32, 8.65, 10.36], [-6.49, 10.82, 13.48], [0.0, 0.0, 16.54], [-6.53, 10.88, 19.67], [-8.52, 8.57, 23.01], [2.14, 6.5, 7.2], [-0.01, 4.32, 10.36], [2.16, 6.49, 13.48], [0.0, 4.33, 16.54], [2.17, 6.52, 19.78], [0.04, 4.27, 23.31], [2.14, 10.83, 7.2], [-0.01, 8.65, 10.36], [2.16, 10.82, 13.48], [0.0, 8.66, 16.54], [2.2, 10.78, 19.79], [-0.07, 8.66, 23.0], [-2.05, 9.71, 46.54], [-5.94, 8.49, 45.16], [-1.66, 9.78, 45.04], [-2.13, 11.48, 44.42], [-3.51, 9.2, 44.32], [-4.97, 8.78, 43.75], [-5.69, 10.41, 43.32], [-1.05, 9.92, 42.8], [-1.78, 11.54, 42.38], [-3.24, 11.13, 41.82], [-4.61, 8.85, 41.69], [-5.09, 10.54, 41.09], [-0.8, 11.84, 40.97], [-2.06, 9.71, 39.55], [-4.74, 10.6, 39.56], [-6.0, 8.46, 38.15], [-1.71, 9.75, 38.02], [-2.18, 11.44, 37.4], [-3.56, 9.1, 37.34], [-5.03, 8.79, 36.73], [-5.74, 10.41, 36.28], [-1.09, 9.89, 35.82], [-1.81, 11.51, 35.37], [-3.28, 11.19, 34.76], [-4.65, 8.86, 34.7], [-5.13, 10.55, 34.08], [-0.83, 11.83, 33.96], [-2.1, 9.7, 32.54], [-4.77, 10.59, 32.55], [-6.0, 8.48, 31.15], [-1.73, 9.77, 31.02], [-2.18, 11.47, 30.42], [-3.56, 9.19, 30.29], [-5.04, 8.77, 29.74], [-5.77, 10.4, 29.29], [-1.08, 9.91, 28.82], [-1.81, 11.54, 28.36], [-3.28, 11.12, 27.81], [-4.67, 8.85, 27.68], [-5.13, 10.57, 27.08], [-0.85, 11.83, 26.94], [-4.73, 10.67, 25.58], [-1.18, 6.25, 46.54], [-5.07, 5.02, 45.16], [-0.79, 6.32, 45.04], [-1.26, 8.01, 44.42], [-2.64, 5.74, 44.32], [-4.1, 5.32, 43.75], [-4.83, 6.95, 43.32], [-0.18, 6.45, 42.8], [-0.92, 8.08, 42.38], [-2.38, 7.67, 41.82], [-3.75, 5.39, 41.69], [-4.23, 7.08, 41.09], [0.07, 8.38, 40.97], [-1.2, 6.25, 39.55], [-3.87, 7.14, 39.56], [-0.81, 13.66, 38.15], [-0.84, 6.28, 38.02], [-1.32, 7.97, 37.4], [-2.69, 5.64, 37.34], [-4.16, 5.33, 36.73], [-4.88, 6.95, 36.28], [-0.23, 6.42, 35.82], [-0.94, 8.05, 35.37], [-2.41, 7.73, 34.76], [-3.78, 5.4, 34.7], [-4.26, 7.09, 34.08], [0.03, 8.37, 33.96], [-1.23, 6.24, 32.54], [-3.91, 7.13, 32.55], [-0.81, 13.67, 31.16], [-0.86, 6.3, 31.02], [-1.32, 8.01, 30.43], [-2.7, 5.73, 30.3], [-4.17, 5.31, 29.75], [-4.9, 6.94, 29.29], [-0.21, 6.45, 28.82], [-0.94, 8.08, 28.37], [-2.41, 7.66, 27.82], [-3.8, 5.39, 27.7], [-4.26, 7.1, 27.09], [0.01, 8.37, 26.95], [-3.84, 7.17, 25.59], [-0.32, 2.79, 46.54], [0.12, 10.22, 45.16], [0.07, 2.86, 45.04], [-0.39, 4.55, 44.42], [-1.78, 2.28, 44.32], [1.09, 10.52, 43.75], [0.36, 12.15, 43.32], [0.69, 2.99, 42.8], [-0.05, 4.62, 42.38], [-1.51, 4.2, 41.82], [1.45, 10.58, 41.69], [-3.36, 3.62, 41.09], [0.93, 4.92, 40.97], [-0.33, 2.78, 39.55], [-3.01, 3.67, 39.56], [0.06, 10.19, 38.15], [0.02, 2.82, 38.02], [-0.45, 4.51, 37.4], [-1.83, 2.17, 37.34], [1.03, 10.52, 36.73], [0.32, 12.14, 36.28], [0.64, 2.96, 35.82], [-0.08, 4.58, 35.37], [-1.54, 4.27, 34.76], [1.41, 10.59, 34.7], [-3.4, 3.62, 34.08], [0.9, 4.91, 33.96], [-0.37, 2.77, 32.54], [-3.04, 3.66, 32.55], [0.06, 10.21, 31.16], [0.01, 2.84, 31.02], [-0.45, 4.54, 30.43], [-1.83, 2.27, 30.3], [1.02, 10.5, 29.76], [0.29, 12.13, 29.3], [0.65, 2.99, 28.82], [-0.07, 4.62, 28.37], [-1.54, 4.19, 27.82], [1.39, 10.58, 27.71], [-3.39, 3.64, 27.1], [0.87, 4.91, 26.95], [-2.96, 3.72, 25.61], [-3.78, 16.64, 46.54], [0.99, 6.75, 45.16], [-7.72, 8.05, 45.04], [0.47, 1.09, 44.42], [3.42, 7.47, 44.32], [1.96, 7.05, 43.75], [1.23, 8.68, 43.32], [-7.1, 8.18, 42.8], [-7.84, 9.81, 42.38], [-0.64, 0.74, 41.82], [2.31, 7.12, 41.69], [1.83, 8.81, 41.09], [-6.86, 10.11, 40.97], [-3.79, 16.64, 39.55], [2.19, 8.87, 39.56], [0.93, 6.73, 38.15], [-7.77, 8.02, 38.02], [0.42, 1.05, 37.4], [3.37, 7.37, 37.34], [1.9, 7.06, 36.73], [1.18, 8.68, 36.28], [-7.15, 8.15, 35.82], [-7.87, 9.78, 35.37], [-0.68, 0.81, 34.76], [2.28, 7.13, 34.7], [1.8, 8.82, 34.08], [-6.89, 10.1, 33.96], [-3.83, 16.62, 32.54], [2.15, 8.86, 32.55], [0.93, 6.74, 31.16], [-7.78, 8.03, 31.02], [0.41, 1.08, 30.42], [3.36, 7.46, 30.3], [1.89, 7.04, 29.75], [1.15, 8.67, 29.3], [-7.14, 8.18, 28.81], [-7.86, 9.81, 28.36], [-0.67, 0.73, 27.8], [2.26, 7.12, 27.7], [1.79, 8.84, 27.1], [-6.91, 10.11, 26.94], [2.19, 8.95, 25.6], [-2.92, 13.17, 46.54], [-6.8, 11.95, 45.16], [-2.52, 13.25, 45.04], [-2.99, 14.94, 44.42], [-4.37, 12.66, 44.32], [-5.83, 12.25, 43.75], [2.1, 5.22, 43.32], [-1.91, 13.38, 42.8], [-2.65, 15.0, 42.38], [-4.11, 14.59, 41.82], [-5.48, 12.31, 41.69], [-5.96, 14.0, 41.09], [-5.99, 6.65, 40.97], [-2.93, 13.17, 39.55], [-5.6, 14.06, 39.56], [-6.87, 11.93, 38.15], [-2.57, 13.21, 38.02], [-3.05, 14.9, 37.4], [-4.42, 12.56, 37.34], [-5.89, 12.25, 36.73], [2.05, 5.22, 36.28], [-1.96, 13.35, 35.82], [-2.67, 14.97, 35.37], [-4.14, 14.66, 34.76], [-5.51, 12.32, 34.7], [2.66, 5.36, 34.08], [-6.03, 6.64, 33.96], [-2.96, 13.16, 32.54], [-5.64, 14.05, 32.55], [-6.86, 11.94, 31.15], [-2.59, 13.23, 31.02], [-3.05, 14.93, 30.42], [-4.43, 12.65, 30.29], [-5.9, 12.23, 29.74], [2.02, 5.21, 29.29], [-1.95, 13.37, 28.81], [-2.67, 15.01, 28.36], [-4.14, 14.59, 27.8], [-5.53, 12.32, 27.68], [2.65, 5.38, 27.09], [-6.05, 6.64, 26.94], [-5.61, 14.16, 25.59]], "largest_force_eV_per_A": 0.06}, "notes_on_the_results": {"warnings": ["In the joined cell, through much of the slab of V₂O₅, some distances between neighbours have changed by about 0.3 Å beyond any strain, so it may no longer have the structure that is named."]}, "run_times": ["structure search with the learned potential PET-MAD and D3 (246 atoms): 1,103 s on 16 vCPUs (Intel Xeon).", "r²SCAN+rVV10 potentials and edges of a bulk crystal in our DFT code, 2 runs (1 to 14 atoms): 4 to 6 s each on 16 vCPUs (AMD EPYC).", "HSE06 band edges of a bulk crystal in our DFT code, 2 runs (1 to 14 atoms): 6 to 11 s each on 16 vCPUs (AMD EPYC).", "r²SCAN+rVV10 relaxation of a slab in our DFT code, 3 runs (36 to 246 atoms): 42 to 936 s each on 16 vCPUs (Intel Xeon).", "r²SCAN+rVV10 single point of a slab in our DFT code, 3 runs (36 to 246 atoms): 21 to 292 s each on 16 vCPUs (Intel Xeon)."]}